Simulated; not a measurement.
{"series": "Diffusion of B along the Σ7 (321)[-111] symmetric tilt boundary of metals", "what_changes": "the host", "about": "These values are gathered from the members' own records, and the series may have further members that aren't given here. A pair of members is compared in the methods that have both. The methods disagree on it if two put it in opposite orders, each by more than any stated margin, and it's otherwise too close to tell if one is within that margin. Signs are counted likewise. A percentage is null where the mean size is within the margin. Agreement between methods doesn't show that they're right.", "quantities": [{"quantity": "activation energy in the easiest direction, in eV", "methods_and_checks": ["r²SCAN forms and saddles in the DFT code, from a learned potential's search, with the other methods as single points on those structures, scaled to their own lattices. They're at 0 K, with one defect in a small periodic cell. Each activation energy counts from the lowest state in its own cell, so a boundary that binds the mover can have a higher one than the crystal and still carry more. H, B, C, N and O were made to travel only as interstitials. This sort missed its lab check, of activation energies in metals. Differences between guests in one metal were off by 0.41 eV, or 148% of their measured size. Differences between metals' self-diffusion were off by 0.50 eV, or 54% of their measured size. Most guests' measurements are of the triple product, which includes segregation, and were compared with the route's top over the guest in the perfect crystal. The median of three of our higher-energy boundaries stood for a polycrystal. Each was taken in its easiest direction, though a real polycrystal needs the harder ones too."], "members": [{"member": "Mo (bcc)", "r²SCAN": 0.78, "PBEsol": 0.78, "RPBE": 0.74}, {"member": "Rh (fcc)", "r²SCAN": 1.1, "PBEsol": 1.31, "RPBE": 1.01}, {"member": "W (bcc)", "r²SCAN": 0.89, "PBEsol": 0.88, "RPBE": 0.83}, {"member": "Ir (fcc)", "r²SCAN": 0.92, "PBEsol": 1.14, "RPBE": 0.87}], "agreement": {"margin": 0.05, "all methods": {"on_each_member's_sign": {"agree": 4, "disagree": 0}, "on_each_pair's_order": {"agree": 5, "disagree": 0, "too_close_to_tell": 1}}, "PBEsol against r²SCAN": {"on_each_member's_sign": {"agree": 4, "disagree": 0}, "on_each_pair's_order": {"agree": 5, "disagree": 0, "too_close_to_tell": 1}, "mean_difference": 0.105, "mean_absolute_difference_as_percent_of_the_mean_size": 11.9, "mean_absolute_difference_in_changes_between_members_as_percent_of_their_mean_size": 90.9}, "RPBE against r²SCAN": {"on_each_member's_sign": {"agree": 4, "disagree": 0}, "on_each_pair's_order": {"agree": 5, "disagree": 0, "too_close_to_tell": 1}, "mean_difference": -0.06, "mean_absolute_difference_as_percent_of_the_mean_size": 6.5, "mean_absolute_difference_in_changes_between_members_as_percent_of_their_mean_size": 16.2}}}, {"quantity": "segregation energy of the lowest state, in eV (negative where it's bound)", "methods_and_checks": ["r²SCAN forms and saddles in the DFT code, from a learned potential's search, with the other methods as single points on those structures, scaled to their own lattices. They're at 0 K, with one defect in a small periodic cell. Each activation energy counts from the lowest state in its own cell, so a boundary that binds the mover can have a higher one than the crystal and still carry more. H, B, C, N and O were made to travel only as interstitials. This sort missed its lab check, of activation energies in metals. Differences between guests in one metal were off by 0.41 eV, or 148% of their measured size. Differences between metals' self-diffusion were off by 0.50 eV, or 54% of their measured size. Most guests' measurements are of the triple product, which includes segregation, and were compared with the route's top over the guest in the perfect crystal. The median of three of our higher-energy boundaries stood for a polycrystal. Each was taken in its easiest direction, though a real polycrystal needs the harder ones too."], "members": [{"member": "Mo (bcc)", "r²SCAN": -2.86, "PBEsol": -2.86, "RPBE": -2.6}, {"member": "Rh (fcc)", "r²SCAN": -1.06, "PBEsol": -1.3, "RPBE": -0.93}, {"member": "W (bcc)", "r²SCAN": -3.54, "PBEsol": -3.49, "RPBE": -3.22}, {"member": "Ir (fcc)", "r²SCAN": -1.63, "PBEsol": -1.86, "RPBE": -1.48}], "agreement": {"margin": 0.05, "all methods": {"on_each_member's_sign": {"agree": 4, "disagree": 0}, "on_each_pair's_order": {"agree": 6, "disagree": 0}}, "PBEsol against r²SCAN": {"on_each_member's_sign": {"agree": 4, "disagree": 0}, "on_each_pair's_order": {"agree": 6, "disagree": 0}, "mean_difference": -0.105, "mean_absolute_difference_as_percent_of_the_mean_size": 5.7, "mean_absolute_difference_in_changes_between_members_as_percent_of_their_mean_size": 12.7}, "RPBE against r²SCAN": {"on_each_member's_sign": {"agree": 4, "disagree": 0}, "on_each_pair's_order": {"agree": 6, "disagree": 0}, "mean_difference": 0.215, "mean_absolute_difference_as_percent_of_the_mean_size": 9.5, "mean_absolute_difference_in_changes_between_members_as_percent_of_their_mean_size": 7.8}}}, {"quantity": "activation energy in the easiest direction less the perfect crystal's, in eV", "methods_and_checks": ["r²SCAN forms and saddles in the DFT code, from a learned potential's search, with the other methods as single points on those structures, scaled to their own lattices. They're at 0 K, with one defect in a small periodic cell. Each activation energy counts from the lowest state in its own cell, so a boundary that binds the mover can have a higher one than the crystal and still carry more. H, B, C, N and O were made to travel only as interstitials. This sort missed its lab check, of activation energies in metals. Differences between guests in one metal were off by 0.41 eV, or 148% of their measured size. Differences between metals' self-diffusion were off by 0.50 eV, or 54% of their measured size. Most guests' measurements are of the triple product, which includes segregation, and were compared with the route's top over the guest in the perfect crystal. The median of three of our higher-energy boundaries stood for a polycrystal. Each was taken in its easiest direction, though a real polycrystal needs the harder ones too."], "members": [{"member": "Mo (bcc)", "r²SCAN": -0.51, "PBEsol": -0.46, "RPBE": -0.46}, {"member": "Rh (fcc)", "r²SCAN": -1.07, "PBEsol": -1.0, "RPBE": -1.03}, {"member": "W (bcc)", "r²SCAN": -0.81, "PBEsol": -0.72, "RPBE": -0.74}, {"member": "Ir (fcc)", "r²SCAN": -1.48, "PBEsol": -1.36, "RPBE": -1.39}], "agreement": {"margin": 0.05, "all methods": {"on_each_member's_sign": {"agree": 4, "disagree": 0}, "on_each_pair's_order": {"agree": 6, "disagree": 0}}, "PBEsol against r²SCAN": {"on_each_member's_sign": {"agree": 4, "disagree": 0}, "on_each_pair's_order": {"agree": 6, "disagree": 0}, "mean_difference": 0.0825, "mean_absolute_difference_as_percent_of_the_mean_size": 8.5, "mean_absolute_difference_in_changes_between_members_as_percent_of_their_mean_size": 7.3}, "RPBE against r²SCAN": {"on_each_member's_sign": {"agree": 4, "disagree": 0}, "on_each_pair's_order": {"agree": 6, "disagree": 0}, "mean_difference": 0.0625, "mean_absolute_difference_as_percent_of_the_mean_size": 6.5, "mean_absolute_difference_in_changes_between_members_as_percent_of_their_mean_size": 5.4}}}, {"quantity": "activation energy of that mover's dilute flux in the easiest direction less the perfect crystal's, in eV (with the segregation energy counted)", "methods_and_checks": ["r²SCAN forms and saddles in the DFT code, from a learned potential's search, with the other methods as single points on those structures, scaled to their own lattices. They're at 0 K, with one defect in a small periodic cell. Each activation energy counts from the lowest state in its own cell, so a boundary that binds the mover can have a higher one than the crystal and still carry more. H, B, C, N and O were made to travel only as interstitials. This sort missed its lab check, of activation energies in metals. Differences between guests in one metal were off by 0.41 eV, or 148% of their measured size. Differences between metals' self-diffusion were off by 0.50 eV, or 54% of their measured size. Most guests' measurements are of the triple product, which includes segregation, and were compared with the route's top over the guest in the perfect crystal. The median of three of our higher-energy boundaries stood for a polycrystal. Each was taken in its easiest direction, though a real polycrystal needs the harder ones too."], "members": [{"member": "Mo (bcc)", "r²SCAN": -3.37, "PBEsol": -3.31, "RPBE": -3.07}, {"member": "Rh (fcc)", "r²SCAN": -2.13, "PBEsol": -2.29, "RPBE": -1.96}, {"member": "W (bcc)", "r²SCAN": -4.35, "PBEsol": -4.21, "RPBE": -3.95}, {"member": "Ir (fcc)", "r²SCAN": -3.12, "PBEsol": -3.22, "RPBE": -2.88}], "agreement": {"margin": 0.05, "all methods": {"on_each_member's_sign": {"agree": 4, "disagree": 0}, "on_each_pair's_order": {"agree": 6, "disagree": 0}}, "PBEsol against r²SCAN": {"on_each_member's_sign": {"agree": 4, "disagree": 0}, "on_each_pair's_order": {"agree": 6, "disagree": 0}, "mean_difference": -0.015, "mean_absolute_difference_as_percent_of_the_mean_size": 3.5, "mean_absolute_difference_in_changes_between_members_as_percent_of_their_mean_size": 15.3}, "RPBE against r²SCAN": {"on_each_member's_sign": {"agree": 4, "disagree": 0}, "on_each_pair's_order": {"agree": 6, "disagree": 0}, "mean_difference": 0.277, "mean_absolute_difference_as_percent_of_the_mean_size": 8.6, "mean_absolute_difference_in_changes_between_members_as_percent_of_their_mean_size": 10.9}}}]}